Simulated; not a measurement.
{"formula": "Ra3HfSn2O9", "space_group": "P-3m1", "property": "effective masses", "method": {"name": "r²SCAN without spin–orbit coupling or phonons, as the bare bands' conductivity masses, averaged over each edge's carriers at 300 K", "program": "The DFT code and BoltzTraP2 26.3.1", "known_error": "In our tests against HSE06 with spin–orbit coupling, r²SCAN's mean masses were 8% off for the electrons of 12 semiconductors and 13% off for the holes of nine, which were mostly too light."}, "notes": ["A carrier's mass is the harmonic mean over directions.", "The distance to the next band is the least at one k-point, among the states within 0.1 eV of the edge.", "Spin–orbit coupling on its heavy atoms can change the masses markedly.", "The remaining notes are on the crystal's structure and ground state.", "Nearly all the compounds of Ra from which the hull is built are copies of like elements' compounds, so a missing competing phase is likelier than usual.", "The gap in r²SCAN is typically 20 to 30% too narrow, by our tests."], "structure": {"cell": {"a": 5.928, "c": 7.261}, "sites": [["Ra", "1a", 0, 0, 0], ["Ra", "2d", "1/3", "2/3", 0.3304], ["Hf", "1b", 0, 0, 0.5], ["Sn", "2d", "1/3", "2/3", 0.8325], ["O", "3e", 0.5, 0, 0], ["O", "6i", 0.1669, 0.8331, 0.6669]], "relaxed_in": "r²SCAN", "starting_structure": "a guess, made by putting other elements into another crystal's structure, with its cell estimated from like compounds, by learned potentials and a fit to DFT's volumes"}, "values": {"electron_mass_mₑ": 0.3, "electron_masses_by_direction_mₑ": {"in the ab plane": 0.28, "along c": 0.34}, "electron_density_of_states_mass_mₑ": 0.29, "effective_density_of_conduction_states_at_300_K_per_cm3": 3.9e+18, "conduction_bottom_at": "Γ", "distance_to_the_next_conduction_band_eV": 2.6, "hole_mass_mₑ": 2.3, "hole_masses_by_direction_mₑ": {"in the ab plane": 2.2, "along c": 2.5}, "hole_density_of_states_mass_mₑ": 9.6, "effective_density_of_valence_states_at_300_K_per_cm3": 7.5e+20, "valence_top_at": "A", "distance_to_the_next_valence_band_eV": 0.0}, "ground_state": {"method": "r²SCAN", "program": "dft", "energy_above_hull_meV_per_atom": 0, "magnetic_order": "none"}, "notes_on_the_results": {"notes": ["Three bands meet at the valence top, to within 5 meV."]}, "run_times": {"this_property": ["r²SCAN single point with band energies (15 atoms, 4×4×4 k-mesh, bands at 38 k-points): 24 s on 4 vCPUs (Intel Xeon).", "r²SCAN single point with band energies, 5 runs (15 atoms, 4×4×4 k-mesh): from 5 s (bands at 63 k-points) to 34 s (bands at 258 k-points) on 16 vCPUs, summing to 94 s.", "BoltzTraP2, band interpolation and Boltzmann transport (15 atoms, 10 bands, 552 irreducible k-points): 19 s on 4 vCPUs (AMD EPYC).", "Together these used 28 vCPU-minutes."]}}